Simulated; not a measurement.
{"formula": "Ca2AtBr3", "space_group": "R-3m", "property": "orbital make-up of the electronic states", "method": {"name": "r²SCAN+rVV10, with Löwdin's projections of the states", "program": "our DFT code", "known_error": "In our tests on 61 crystals, our DFT code and VASP agreed within 0.05 eV on a centre and 1 point on a share nine times in ten, but another choice of orbitals often changes a share by 10 to 60% of itself, and typically moves a centre by 0.1 eV, or by 0.3 for an early metal's d and 0.7 for a metal's p."}, "notes": ["Our DFT code projects the states on free atoms' orbitals, made orthogonal by Löwdin's method, and our own script averages over energy, so counts and shares are approximate.", "A shell's centre is the mean energy of the middle 80% of its filled states, over all its element's atoms, and its marks are the means around their 10% and 90% points. Its count includes its share of the bonds, so a formally empty shell has one too.", "Energies are from the valence-band top, and states are counted down to −17 eV. A shell may have gaps between its marks, so its centre is a mean and needn't be a level. Weight in a distant band can pull a mark far out, and the centre too.", "The shares of the highest filled and the lowest empty state are means over any states that are degenerate with them. Those within 0.3 eV can differ, since a flatter band nearby can outweigh that state.", "The rest of the states lies in shells that aren't named, such as most elements' outer s, or in no orbital, as between the atoms. Most metals' empty p shells aren't projected on, so their neighbours' counts and shares take in part of that weight.", "The empty d shell of Ca is projected on for the shares, and not for the counts.", "The d shell of Ca is wide enough to take in part of the neighbours' states, so its weight in the filled states can be too high.", "These states are calculated without spin–orbit coupling, which would split At 6p and Br 4p.", "The remaining notes are on the crystal's structure and ground state.", "Nearly all the compounds of At from which the hull is built are copies of like elements' compounds, so a missing competing phase is likelier than usual.", "Spin–orbit coupling, left out unless a result names it, is strong in At. In our r²SCAN tests it raised four astatides' formation energies by 0.2 eV per At atom, lowered KAtF₄'s by as much, and narrowed the astatides' gaps by up to 0.9 eV.", "The gap of a halide in r²SCAN+rVV10 is typically 25 to 35% too narrow, by our tests.", "With spin–orbit coupling a gap in r²SCAN+rVV10 is usually too narrow, so it needn't be nearer the real one than the gap without."], "values": {"filled_shells": {"At 6p": {"electrons_per_atom": 5.6, "centre_eV": -0.63, "lower_mark_eV": -2.0, "upper_mark_eV": -0.2}, "Br 4p": {"electrons_per_atom": 5.7, "centre_eV": -1.92, "lower_mark_eV": -2.7, "upper_mark_eV": -1.1}}, "shares_within_0.3_eV_of_the_valence_band_top_percent": {"At 6p": 76, "Br 4p": 21, "Ca 3d": 2, "the rest": 1}, "shares_within_0.3_eV_of_the_conduction_band_bottom_percent": {"Ca 3d": 82, "At 6p": 3, "Br 4p": 2, "the rest": 13}, "shares_of_the_highest_filled_state_percent": {"At 6p": 70, "Br 4p": 29, "the rest": 1}, "shares_of_the_lowest_empty_state_percent": {"Ca 3d": 79, "At 6p": 3, "Br 4p": 1, "the rest": 17}}, "structure": {"cell": {"a": 8.592, "c": 20.07}, "sites": [["Ca", "3a", 0, 0, 0], ["Ca", "9e", 0.5, 0, 0], ["At", "6c", 0, 0, 0.2331], ["Br", "18h", 0.1649, 0.8351, 0.5913]], "relaxed_in": "r²SCAN+rVV10", "starting_structure": "a guess, made by putting other elements into another crystal's structure, with its cell estimated from like compounds, by learned potentials and a fit to DFT's volumes"}, "ground_state": {"method": "r²SCAN+rVV10", "program": "our DFT code", "energy_above_hull_meV_per_atom": 10, "magnetic_order": "none"}, "run_times": {"this_property": ["Our DFT code, r²SCAN+rVV10 single point with density of states, 2 runs (12 atoms, 4×4×4 k-mesh, 8×8×8 k-mesh for the density of states): 26 to 29 s each on 16 vCPUs (Intel Xeon).", "Of these, the runs added for the analysis of the shells (methods run: r²SCAN+rVV10) used 7.7 vCPU-minutes.", "Of these, the runs added for the analysis of the band edges (methods run: r²SCAN+rVV10) used 6.9 vCPU-minutes.", "A calculation may also rest on runs that weren't added for it."]}}